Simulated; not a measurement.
{"material": "P6₃/mmc Pr(0001) on Pnma SnS(100)", "family": "metals on semiconductors and insulators", "design": {"substrate": "SnS", "film": "Pr", "fit": 1}, "method": "One abrupt interface between two stoichiometric slabs in vacuum, at 0 K, with the film strained to the substrate. Indices are on the axes of each space group's standard setting. Each crystal was relaxed beforehand in r²SCAN+rVV10 in VASP. The learned potential PET-MAD ranked its faces and endings, and with D3 chose the arrangement, and but for magnetic metals and some other magnets set the film's thinning and inner displacements and each slab's far face, which DFT holds as they are. r²SCAN+rVV10 in our DFT code (PAW, 480 eV, dipole correction) relaxed up to 6 Å on each side of the interface, and the same atoms of each slab alone, for up to three pairs of endings. The values are those of the pair with the highest work of separation less the cost of its two cuts, which is the potential's less what the bare slabs gain in DFT. Band edges are those of the unstrained bulk crystals in HSE06, plus any spin–orbit shift, lined up by the atoms' potentials in each slab's middle, and followed to the interface along any field there. The spin–orbit shifts of SnS are from r²SCAN in VASP.", "check_against_measurements": {"summary": "The barriers were compared with published measurements on 249 pairs, whatever face was measured and with a pair's two barriers related by its measured gap, and were 0.45 eV off for electrons and 0.53 for holes (root mean square), with the largest misses on wide gaps. Their differences between two substrates under one metal beat predicting none, though for electrons only narrowly without the gaps of over 5 eV, but those between two metals on one substrate didn't: they were 0.44 eV off against 0.38, though 70% of those measured at 0.2 eV or more had the right sign. The works were compared with those of 62 pairs, mostly from liquid drops on ceramics or glass and then raised by 28% (the median by which the solid metals' calculated surface energies exceed their liquids' measured surface tensions), and were 0.76 J/m² too high on average, most of all on nitrides, SiC and diamond, and their differences were worse than predicting none (1.04 against 0.54 J/m²). The dipole is unchecked. Where two metals' barriers were calculated to differ by 0.65 eV or more, the measured difference was typically a third of that, so a ranking of metals is the calculation's, and may not hold in real contacts. The 25 electron barriers that were calculated at 0.6 eV or less, with 1.5 eV or more for holes, were 0.5 eV too low on average. About a fifth of the library was added after this comparison: most of its magnets, ordered alloys and semimetals, every crystal of over 24 atoms, and those with Pr, Nd or a noble gas. Eleven electron barriers with those metals, seven of them Cr's, were then 0.77 eV off, or 0.43 without Cr on BN, which was 2.2 eV too low. Three more were stopped unfinished.", "properties": {"electron barrier": {"bar": "missed, with an error in a change of substrate of 0.63 eV, against a bar of 0.40 and 1.31 for predicting no change", "least_change_taken_as_resolved": "0.65 eV"}, "hole barrier": {"bar": "missed, with an error in a change of substrate of 0.80 eV, against a bar of 0.40 and 1.71 for predicting no change", "least_change_taken_as_resolved": "0.8 eV"}}, "failed": {"a barrier's change between two metals on one substrate": "an error of 0.44 eV, against a bar of 0.40 and 0.38 for predicting no change", "work of separation": "an error in a change of 1.04 J/m², against a bar of 0.45 and 0.54 for predicting no change"}}, "known_limit": "Against measurements of liquid metals on crystals with a gap, this method's works of separation did worse than predicting no change. They are those of ideal, clean faces, and can be many times the measured ones, above all on diamond, SiC and nitrides.", "warnings": ["The 4f electrons of Pr are held in the core, as for a trivalent atom, by pslibrary's PAW files with an added f projector that was set by agreement with VASP.", "Nothing tests how far the two crystals would react in time, or whether this interface could be grown. Other faces, endings or oxygen contents can give very different values."], "caution": "Some of these results are doubtful; see the notes after them.", "substrate": {"formula": "SnS", "space_group": "Pnma", "lattice_lengths_A": [11.164, 3.962, 4.426], "face": "(100)", "cells_in_the_ending": 1, "outer_planes_before_relaxing": "Sn, S at 0.3 Å, S at 2.6 Å, Sn at 2.9 Å", "on_the_relaxed_bare_face": "each element's outermost atom lies at a depth of 0.0 Å for Sn and 0.4 Å for S", "hse06_gap_eV": 1.13, "r2scan_rvv10_gap_without_spin_orbit_coupling_eV": 1.05, "spin_orbit_coupling_included": true, "bare_ionisation_energy_eV": 4.7, "bare_electron_affinity_eV": 3.57}, "film": {"formula": "Pr", "space_group": "P6_3/mmc", "lattice_lengths_A": [3.727, 3.727, 11.948], "face": "(0001)", "cells_in_the_ending": 1, "outer_planes_before_relaxing": "Pr, Pr at 3.0 Å", "note": "The lattice lengths are the unstrained crystal's, and the bare levels the strained film's.", "bare_work_function_eV": 3.38}, "fit": "12 cells of Pr(0001) on 8 of SnS(100), with [5-1-40] along [012], in 140.3 Å² and 176 atoms; the film is strained by +0.1% and −3.0% in the plane", "values": {"electron_barrier_eV": 0.07, "hole_barrier_eV": 1.06, "work_of_separation_J_per_m2": 1.39, "shortest_distance_across_A": 2.84, "interface_dipole_eV": -0.25}, "standard_errors": {}, "definitions": {"electron_barrier_eV": "The substrate's conduction edge less the Fermi level.", "hole_barrier_eV": "The Fermi level less the substrate's valence edge.", "work_of_separation_J_per_m2": "The energy to part the interface into two relaxed slabs, with the film still strained.", "shortest_distance_across_A": "The shortest distance between an atom of the substrate and one of the film.", "interface_dipole_eV": "How far joining raises the film's levels against the substrate's, from where a common vacuum level puts them."}, "search": ["the learned potential PET-MAD, with D3's dispersion, relaxed 32 placings, and has a work of separation of 1.43 J/m² for this one", "SnS ends, before relaxing and in one cell of its face, in Sn, S at 0.3 Å, S at 2.6 Å, Sn at 2.9 Å", "Pr ends, before relaxing and in one cell of its face, in Pr, Pr at 3.0 Å", "the potential has no spin, and was given La in place of Pr"], "other_endings": [], "bonding": "shortest distance across 2.84 Å (Pr–S, the film's atom first); contacts within 1.17 times their covalent radii and 0.7 Å of both atoms' shortest: Pr–S 9.3 per nm² at 2.84–3.26 Å, Pr–Sn 17.8 per nm² at 2.92–3.62 Å", "structure": {"cell_A": [[3.962, 8.852, 0.0], [-11.887, 8.852, 0.0], [0.0, 0.0, 44.8]], "symbols": "Sn S S Sn Sn S S Sn Sn S S Sn Sn S S Sn Sn S S Sn Sn S S Sn Sn S S Sn Sn S S Sn Sn S S Sn Sn S S Sn Sn S S Sn Sn S S Sn Sn S S Sn Sn S S Sn Sn S S Sn Sn S S Sn Sn S S Sn Sn S S Sn Sn S S Sn Sn S S Sn Sn S S Sn Sn S S Sn Sn S S Sn Sn S S Sn Sn S S Sn Sn S S Sn Sn S S Sn Sn S S Sn Sn S S Sn Sn S S Sn Sn S S Sn Sn S S Sn Pr Pr Pr Pr Pr Pr Pr Pr Pr Pr Pr Pr Pr Pr Pr Pr Pr Pr Pr Pr Pr Pr Pr Pr Pr Pr Pr Pr Pr Pr Pr Pr Pr Pr Pr Pr Pr Pr Pr Pr Pr Pr Pr Pr Pr Pr Pr Pr", "substrate_atoms": 128, "positions_from_the_learned_potential_A": [[-4.96, 12.82, 6.72], [-6.94, 11.09, 7.08], [-4.96, 13.29, 9.28], [-6.94, 10.59, 9.63], [-4.95, 11.62, 12.33], [-6.93, 8.92, 12.67], [-4.95, 11.13, 14.92], [-6.93, 9.41, 15.26], [-4.95, 12.72, 17.91], [-6.93, 11.0, 18.25], [-4.95, 13.21, 20.5], [-6.93, 10.51, 20.84], [-4.89, 11.68, 23.53], [-6.9, 8.97, 23.89], [-4.81, 11.21, 26.31], [-6.47, 9.04, 26.39], [-8.92, 8.39, 6.72], [-6.94, 15.51, 7.08], [-8.92, 8.86, 9.28], [-6.94, 15.02, 9.63], [-8.91, 7.2, 12.33], [-6.93, 13.35, 12.67], [-8.91, 6.71, 14.92], [-6.93, 13.83, 15.26], [-8.91, 8.3, 17.91], [-6.93, 15.42, 18.25], [-8.91, 8.78, 20.5], [-6.93, 14.93, 20.84], [-8.89, 7.17, 23.63], [-6.94, 13.31, 23.81], [-9.03, 6.79, 26.35], [-7.08, 13.85, 26.27], [-1.0, 8.39, 6.72], [-2.98, 6.66, 7.08], [-1.0, 8.86, 9.28], [-2.98, 6.16, 9.63], [-0.99, 7.2, 12.33], [-2.97, 4.5, 12.67], [-0.99, 6.71, 14.92], [-2.97, 4.98, 15.26], [-0.99, 8.3, 17.91], [-2.97, 6.57, 18.25], [-0.99, 8.78, 20.5], [-2.97, 6.08, 20.84], [-0.88, 7.21, 23.62], [-2.99, 4.58, 23.71], [-1.13, 6.31, 26.39], [-2.69, 4.74, 27.78], [-4.96, 3.97, 6.72], [-2.98, 11.09, 7.08], [-4.96, 4.43, 9.28], [-2.98, 10.59, 9.63], [-0.99, 11.62, 12.33], [-2.97, 8.92, 12.67], [-0.99, 11.13, 14.92], [-2.97, 9.41, 15.26], [-4.95, 3.87, 17.91], [-2.97, 11.0, 18.25], [-4.95, 4.36, 20.5], [-2.97, 10.51, 20.84], [-0.87, 11.8, 23.16], [-2.89, 8.98, 23.76], [-1.0, 11.44, 25.84], [-2.72, 9.59, 26.23], [-4.96, 8.39, 6.72], [-6.94, 6.66, 7.08], [-4.96, 8.86, 9.28], [-6.94, 6.16, 9.63], [-4.95, 7.2, 12.33], [-2.97, 13.35, 12.67], [-4.95, 6.71, 14.92], [-2.97, 13.83, 15.26], [-4.95, 8.3, 17.91], [-6.93, 6.57, 18.25], [-4.95, 8.78, 20.5], [-6.93, 6.08, 20.84], [-4.83, 7.25, 23.36], [-2.98, 13.52, 23.8], [-4.86, 6.97, 26.06], [-6.33, 4.74, 26.25], [-8.92, 12.82, 6.72], [0.99, 2.23, 7.08], [-8.92, 13.29, 9.28], [-10.91, 10.59, 9.63], [-8.91, 11.62, 12.33], [-10.9, 8.92, 12.67], [-8.91, 11.13, 14.92], [-10.9, 9.41, 15.26], [-8.91, 12.72, 17.91], [-10.9, 11.0, 18.25], [-8.91, 13.21, 20.5], [-10.9, 10.51, 20.84], [-8.92, 11.46, 23.57], [-10.92, 8.91, 23.81], [-9.03, 10.98, 26.29], [-11.24, 9.26, 26.24], [2.97, 8.39, 6.72], [0.99, 6.66, 7.08], [2.96, 8.86, 9.28], [0.98, 6.16, 9.63], [2.97, 7.2, 12.33], [0.99, 4.5, 12.67], [2.97, 6.71, 14.92], [0.99, 4.98, 15.26], [2.97, 8.3, 17.91], [0.99, 6.57, 18.25], [2.97, 8.78, 20.5], [0.99, 6.08, 20.84], [2.78, 7.27, 23.46], [1.05, 4.46, 23.83], [2.92, 6.62, 26.18], [0.76, 4.24, 26.3], [-1.0, 3.97, 6.72], [-2.98, 2.23, 7.08], [-1.0, 4.43, 9.28], [0.98, 10.59, 9.63], [-0.99, 2.77, 12.33], [0.99, 8.92, 12.67], [-0.99, 2.28, 14.92], [0.99, 9.41, 15.26], [-0.99, 3.87, 17.91], [0.99, 11.0, 18.25], [-0.99, 4.36, 20.5], [0.99, 10.51, 20.84], [-1.12, 2.91, 23.24], [0.95, 8.92, 24.0], [-0.96, 2.35, 25.92], [0.84, 9.03, 27.95], [1.37, 3.81, 38.08], [0.47, 5.79, 35.26], [-9.35, 14.34, 32.01], [0.39, 5.95, 29.01], [-10.85, 8.98, 38.08], [0.14, 2.1, 35.26], [-9.65, 10.39, 31.75], [-0.7, 2.22, 28.84], [-7.22, 14.14, 38.08], [-8.11, 16.12, 35.26], [-5.78, 15.46, 31.79], [-8.25, 16.27, 28.94], [-7.55, 10.45, 38.08], [-8.44, 12.43, 35.26], [-6.34, 12.17, 31.96], [-8.63, 12.4, 28.87], [-7.88, 6.76, 38.08], [-8.77, 8.74, 35.26], [-7.03, 8.39, 31.98], [-8.88, 8.8, 28.55], [-4.25, 11.93, 38.08], [-5.14, 13.91, 35.26], [-3.04, 13.29, 31.78], [-4.83, 13.57, 28.53], [-4.58, 8.24, 38.08], [-5.47, 10.22, 35.26], [-3.25, 9.8, 31.8], [-5.2, 10.31, 29.43], [-4.91, 4.55, 38.08], [-5.8, 6.53, 35.26], [-4.28, 6.79, 32.48], [-5.48, 6.68, 28.91], [-1.27, 9.72, 38.08], [-2.17, 11.69, 35.26], [-0.19, 11.51, 32.68], [-1.16, 11.54, 28.71], [-1.6, 6.03, 38.08], [-2.5, 8.0, 35.26], [-0.7, 7.17, 32.58], [-2.2, 7.83, 28.83], [-1.93, 2.34, 38.08], [-2.83, 4.32, 35.26], [-0.31, 3.52, 32.32], [-2.82, 4.63, 30.84], [1.7, 7.5, 38.08], [0.8, 9.48, 35.26], [3.34, 8.75, 32.41], [0.76, 9.26, 30.99]], "relaxed_positions_A": [[-4.96, 12.82, 6.72], [-6.94, 11.09, 7.08], [-4.96, 13.29, 9.28], [-6.94, 10.59, 9.63], [-4.95, 11.62, 12.33], [-6.93, 8.92, 12.67], [-4.95, 11.13, 14.92], [-6.93, 9.41, 15.26], [-4.95, 12.72, 17.91], [-6.93, 11.0, 18.25], [-4.95, 13.21, 20.5], [-6.93, 10.51, 20.84], [-5.02, 11.8, 23.7], [-6.91, 8.8, 23.96], [-4.92, 11.85, 26.41], [-6.15, 8.68, 26.42], [-8.92, 8.39, 6.72], [-6.94, 15.51, 7.08], [-8.92, 8.86, 9.28], [-6.94, 15.02, 9.63], [-8.91, 7.2, 12.33], [-6.93, 13.35, 12.67], [-8.91, 6.71, 14.92], [-6.93, 13.83, 15.26], [-8.91, 8.3, 17.91], [-6.93, 15.42, 18.25], [-8.91, 8.78, 20.5], [-6.93, 14.93, 20.84], [-8.94, 7.09, 23.6], [-7.09, 13.38, 23.86], [-9.3, 6.78, 26.24], [-7.52, 14.06, 26.34], [-1.0, 8.39, 6.72], [-2.98, 6.66, 7.08], [-1.0, 8.86, 9.28], [-2.98, 6.16, 9.63], [-0.99, 7.2, 12.33], [-2.97, 4.5, 12.67], [-0.99, 6.71, 14.92], [-2.97, 4.98, 15.26], [-0.99, 8.3, 17.91], [-2.97, 6.57, 18.25], [-0.99, 8.78, 20.5], [-2.97, 6.08, 20.84], [-0.98, 7.36, 23.76], [-2.88, 4.53, 23.77], [-1.13, 6.82, 26.37], [-2.42, 4.91, 27.44], [-4.96, 3.97, 6.72], [-2.98, 11.09, 7.08], [-4.96, 4.43, 9.28], [-2.98, 10.59, 9.63], [-0.99, 11.62, 12.33], [-2.97, 8.92, 12.67], [-0.99, 11.13, 14.92], [-2.97, 9.41, 15.26], [-4.95, 3.87, 17.91], [-2.97, 11.0, 18.25], [-4.95, 4.36, 20.5], [-2.97, 10.51, 20.84], [-0.82, 11.78, 23.3], [-3.0, 9.02, 23.88], [-1.26, 11.58, 25.9], [-3.19, 9.81, 26.34], [-4.96, 8.39, 6.72], [-6.94, 6.66, 7.08], [-4.96, 8.86, 9.28], [-6.94, 6.16, 9.63], [-4.95, 7.2, 12.33], [-2.97, 13.35, 12.67], [-4.95, 6.71, 14.92], [-2.97, 13.83, 15.26], [-4.95, 8.3, 17.91], [-6.93, 6.57, 18.25], [-4.95, 8.78, 20.5], [-6.93, 6.08, 20.84], [-4.87, 7.22, 23.36], [-3.11, 13.6, 23.78], [-4.75, 6.56, 25.95], [-6.64, 4.8, 26.27], [-8.92, 12.82, 6.72], [0.99, 2.23, 7.08], [-8.92, 13.29, 9.28], [-10.91, 10.59, 9.63], [-8.91, 11.62, 12.33], [-10.9, 8.92, 12.67], [-8.91, 11.13, 14.92], [-10.9, 9.41, 15.26], [-8.91, 12.72, 17.91], [-10.9, 11.0, 18.25], [-8.91, 13.21, 20.5], [-10.9, 10.51, 20.84], [-8.84, 11.44, 23.5], [-10.95, 8.91, 23.83], [-8.92, 10.81, 26.24], [-11.12, 9.14, 26.33], [2.97, 8.39, 6.72], [0.99, 6.66, 7.08], [2.96, 8.86, 9.28], [0.98, 6.16, 9.63], [2.97, 7.2, 12.33], [0.99, 4.5, 12.67], [2.97, 6.71, 14.92], [0.99, 4.98, 15.26], [2.97, 8.3, 17.91], [0.99, 6.57, 18.25], [2.97, 8.78, 20.5], [0.99, 6.08, 20.84], [2.68, 7.48, 23.54], [1.13, 4.39, 23.88], [2.71, 7.18, 26.3], [1.29, 3.97, 26.35], [-1.0, 3.97, 6.72], [-2.98, 2.23, 7.08], [-1.0, 4.43, 9.28], [0.98, 10.59, 9.63], [-0.99, 2.77, 12.33], [0.99, 8.92, 12.67], [-0.99, 2.28, 14.92], [0.99, 9.41, 15.26], [-0.99, 3.87, 17.91], [0.99, 11.0, 18.25], [-0.99, 4.36, 20.5], [0.99, 10.51, 20.84], [-1.04, 2.84, 23.37], [0.83, 9.22, 23.95], [-0.78, 2.27, 25.99], [0.92, 9.3, 27.59], [1.38, 3.59, 38.08], [0.49, 5.57, 35.25], [-9.4, 14.18, 31.86], [0.66, 6.07, 28.59], [-10.83, 8.75, 38.08], [0.16, 1.88, 35.25], [-9.67, 10.34, 31.77], [-0.56, 2.46, 28.84], [-7.2, 13.92, 38.08], [-8.1, 15.89, 35.25], [-5.87, 15.57, 31.8], [-8.1, 16.36, 29.08], [-7.53, 10.23, 38.08], [-8.43, 12.21, 35.25], [-6.38, 12.01, 32.03], [-8.38, 12.31, 28.81], [-7.86, 6.54, 38.08], [-8.76, 8.52, 35.25], [-6.72, 8.38, 31.81], [-8.64, 8.67, 28.47], [-4.23, 11.7, 38.08], [-5.12, 13.68, 35.25], [-3.05, 13.4, 31.84], [-4.93, 13.88, 28.56], [-4.56, 8.01, 38.08], [-5.45, 9.99, 35.25], [-3.19, 9.78, 31.9], [-5.12, 10.35, 28.96], [-4.89, 4.33, 38.08], [-5.78, 6.3, 35.25], [-4.09, 6.46, 32.49], [-5.42, 6.53, 28.92], [-1.26, 9.49, 38.08], [-2.15, 11.47, 35.25], [-0.18, 11.48, 32.47], [-1.06, 11.72, 28.73], [-1.59, 5.8, 38.08], [-2.48, 7.78, 35.25], [-0.49, 7.3, 32.47], [-2.15, 8.11, 28.78], [-1.92, 2.11, 38.08], [-2.81, 4.09, 35.25], [-0.5, 3.53, 32.38], [-2.34, 5.03, 30.43], [1.71, 7.28, 38.08], [0.82, 9.26, 35.25], [3.21, 8.82, 32.49], [0.88, 9.33, 30.51]], "largest_force_eV_per_A": 0.087}, "notes_on_the_results": {"warnings": ["The joined cell has rearranged, moving an atom of Pr in Pr by 1.7 Å, and another search could end elsewhere.", "In the joined cell, through much of the slab of Pr, some distances between neighbours have changed by about 0.4 Å beyond any strain, so it may no longer have the structure that is named.", "The comparison with measurements had no search of the whole zone, and took every spin–orbit shift from r²SCAN, so it doesn't test how the edges of SnS are found here."]}, "run_times": ["structure search with the learned potential PET-MAD and D3 (176 atoms): 395 s on 16 vCPUs (Intel Xeon).", "r²SCAN+rVV10 potentials and edges of a bulk crystal in our DFT code (8 atoms): 8 s on 16 vCPUs (Intel Xeon).", "HSE06 band edges of a bulk crystal in our DFT code (8 atoms): 20 s on 16 vCPUs (Intel Xeon).", "r²SCAN+rVV10 relaxation of a slab in our DFT code, 3 runs (128 to 176 atoms): 183 to 2,503 s each on 16 vCPUs (AMD EPYC).", "r²SCAN+rVV10 single point of a slab in our DFT code (176 atoms): 199 s on 60 vCPUs (Intel Xeon).", "r²SCAN+rVV10 single point of a slab in our DFT code (128 atoms): 247 s on 16 vCPUs (Intel Xeon).", "r²SCAN+rVV10 relaxation of a slab in our DFT code (48 atoms): 971 s on 16 vCPUs (AMD EPYC).", "r²SCAN+rVV10 single point of a slab in our DFT code (48 atoms): 145 s on 16 vCPUs (AMD EPYC).", "HSE06 band edges of SnS, at listed points and over the zone, in our DFT code (8 atoms): 13 s on 16 vCPUs (AMD EPYC)."]}